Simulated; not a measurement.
{"formula": "Ca2Zn3Bi4", "space_group": "Cmce", "property": "plasma frequency and Fermi velocity", "method": {"name": "r²SCAN+rVV10", "program": "The DFT code and BoltzTraP2 26.3.1", "known_error": "In our tests on 28 metals, its plasma frequencies missed the measured ones by 13% in the median and were mostly too high, most of all in the magnets Fe and FeSn, at 1.7 and 2.6 times the measured."}, "notes": ["BoltzTraP2 interpolated the bands from 1400 irreducible k-points. The sums over the Fermi surface are at 300 K, without spin–orbit coupling. The plasma frequency is Drude's, unscreened. All electrons are taken to have one mean free path λ, which isn't calculated. Correlations that make electrons heavier are left out."], "values": {"plasma_frequency_eV": 3.09, "rms_fermi_velocity_1e5_m_per_s": 5.47, "resistivity_times_mean_free_path_1e-16_ohm_m2": 33.5, "lowest_plasma_frequency_eV": 1.64, "highest_plasma_frequency_eV": 4.49, "resistivity_times_mean_free_path_along_best_axis_1e-16_ohm_m2": 18.0, "resistivity_times_mean_free_path_along_worst_axis_1e-16_ohm_m2": 87.6}, "structure": {"cell": {"a": 6.725, "b": 15.948, "c": 8.695}, "sites": [["Ca", "8f", 0, 0.12, 0.4244], ["Zn", "4a", 0, 0, 0], ["Zn", "8e", 0.25, 0.2785, 0.25], ["Bi", "8e", 0.25, 0.4511, 0.25], ["Bi", "8f", 0, 0.1871, 0.0608]], "relaxed_in": "r²SCAN+rVV10", "starting_structure": "a guess, made by putting other elements into a known structure and scaling its cell"}, "ground_state": {"method": "r²SCAN+rVV10", "program": "dft", "energy_above_hull_meV_per_atom": 90, "magnetic_order": "none"}, "notes_on_the_results": {"notes": ["The plasma frequency is 4.49 eV along a, 2.40 along c and 1.64 along b, with a root mean square of 3.09. On their own k-mesh, these sums have 0.32 states per eV and atom at the Fermi level.", "The resistivity times λ is 18.0 × 10⁻¹⁶ Ω m² along a, 44.1 along c and 87.6 along b, with a harmonic mean of 33.5."]}, "run_times": {"this_property": ["r²SCAN+rVV10 single point with band energies, 9 runs (18 atoms, 120 k-points): from 15 s (bands at 37 k-points) to 5.5 min (bands at 1,400 k-points) on 16 vCPUs, summing to 14 min.", "BoltzTraP2, band interpolation and Boltzmann transport, 5 runs (18 atoms, 6 bands): from 2 s (37 irreducible k-points) to 12 s (1,400 irreducible k-points) on 4 vCPUs (AMD EPYC), summing to 25 s.", "Together these used 3.9 vCPU-hours."]}}